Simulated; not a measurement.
{"formula": "Ra(H2S)(SH)2", "space_group": "Pmc2_1", "property": "Bader charges", "method": {"name": "r²SCAN+rVV10, with Bader's analysis of the density", "program": "our DFT code", "known_error": "In our tests on over 100 crystals, our DFT code's and VASP's mean charges of an element differed by 0.01 e in the median, and by about 0.3 e at most, in perchlorates, where our DFT code's match a calculation with all the electrons."}, "notes": ["Sites are numbered by element in the order of the structure's list, and are given only where an element's atoms differ by 0.05 e or more.", "A Bader charge is not an oxidation state: in a salt it's usually smaller, and in an alloy it also counts how the atoms share the space.", "Our own script averages the atoms' charges, and gives any maximum of the density on a bond between two like atoms of a non-metal or metalloid to those atoms.", "The values leave out spin–orbit coupling.", "The remaining notes are on the crystal's structure and ground state.", "Nearly all the compounds of Ra from which the hull is built are copies of like elements' compounds, so a missing competing phase is likelier than usual.", "The gap in r²SCAN+rVV10 is typically 20 to 30% too narrow, by our tests."], "structure": {"cell": {"a": 4.685, "b": 8.232, "c": 8.234}, "sites": [["Ra", "2a", 0, 0.1479, 0], ["H", "2b", 0.5, 0.182, 0.3544], ["H", "2b", 0.5, 0.4709, 0.8356], ["H", "4c", 0.2118, 0.3669, 0.5645], ["S", "2a", 0, 0.2568, 0.6032], ["S", "2b", 0.5, 0.04, 0.273], ["S", "2b", 0.5, 0.4295, 0.9938]], "relaxed_in": "r²SCAN+rVV10", "starting_structure": "a guess, made by putting other elements into another crystal's structure, with its cell estimated from like compounds, by learned potentials and a fit to DFT's volumes"}, "values": {"mean_charges_e": {"Ra": 1.57, "H": 0.04, "S": -0.58}, "charges_of_unlike_sites_e": {"H1": -0.05, "H2": -0.04, "H3": 0.13, "S1": -0.38, "S2": -0.72, "S3": -0.63}, "mean_basin_volumes_Å3": {"Ra": 31.4, "H": 6.6, "S": 32.2}}, "ground_state": {"method": "r²SCAN+rVV10", "program": "our DFT code", "energy_above_hull_meV_per_atom": 0, "magnetic_order": "none"}, "notes_on_the_results": {"notes": ["The basins leave out 3% of the cell, where the density is under 0.001 electrons per bohr³.", "The remaining notes are on the crystal's structure and ground state.", "Started from a learned potential's guess instead, DFT relaxes the crystal into another form, with space group Pmc2_1 and 19.07 Å³ per atom, which is 4 meV per atom lower."]}, "run_times": {"this_property": ["Our DFT code, r²SCAN+rVV10 single point with Bader charges (16 atoms, 128 k-points): 13 s on 16 vCPUs (AMD EPYC)."]}}